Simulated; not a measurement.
{"series": "The 180° wall on (100), with the tetragonal pattern reversed and the polar layers in register, moving so that the threefold oxygens pass through the cations' plane, into the next tetrahedron along c, in bulk ZrO₂ that is strained across its polar axis", "what_changes": "the strain along a", "about": "These values are gathered from the members' own records, and the series may have further members that aren't given here. A pair of members is compared in the methods that have both. The methods disagree on it if two put it in opposite orders, each by more than any stated margin, and it's otherwise too close to tell if one is within that margin. Signs are counted likewise. A percentage is null where the mean size is within the margin. Agreement between methods doesn't show that they're right.", "quantities": [{"quantity": "the wall's energy, in mJ/m²", "methods_and_checks": ["Plane-wave PAW DFT at 0 K in the DFT code. r²SCAN+rVV10, r²SCAN and PBEsol each have their own structures, and the LDA and HSE06 are single points on the first's, scaled to their own lattices. No directly measured wall energy was found to check these against."], "members": [{"member": "−3%", "r²SCAN+rVV10": 167.2, "r²SCAN": 188.2, "PBEsol": 168.7, "LDA": 171.1, "HSE06": 216.3}, {"member": "−1.5%", "r²SCAN+rVV10": 203.2, "r²SCAN": 224.7, "PBEsol": 203.5, "LDA": 205.4, "HSE06": 253.8}, {"member": "0%", "r²SCAN+rVV10": 232.6, "r²SCAN": 256.4, "PBEsol": 231.2, "LDA": 231.0, "HSE06": 284.7}, {"member": "+1.5%", "r²SCAN+rVV10": 260.9, "r²SCAN": 289.4, "PBEsol": 257.2, "LDA": 247.2, "HSE06": 321.7}], "agreement": {"margin": 2.0, "all methods": {"on_each_member's_sign": {"agree": 4, "disagree": 0}, "on_each_pair's_order": {"agree": 6, "disagree": 0}}, "r²SCAN against r²SCAN+rVV10": {"on_each_member's_sign": {"agree": 4, "disagree": 0}, "on_each_pair's_order": {"agree": 6, "disagree": 0}, "mean_difference": 23.7, "mean_absolute_difference_as_percent_of_the_mean_size": 11.0, "mean_absolute_difference_in_changes_between_members_as_percent_of_their_mean_size": 8.0}, "PBEsol against r²SCAN+rVV10": {"on_each_member's_sign": {"agree": 4, "disagree": 0}, "on_each_pair's_order": {"agree": 6, "disagree": 0}, "mean_difference": -0.825, "mean_absolute_difference_as_percent_of_the_mean_size": 0.8, "mean_absolute_difference_in_changes_between_members_as_percent_of_their_mean_size": 5.6}, "LDA against r²SCAN+rVV10": {"on_each_member's_sign": {"agree": 4, "disagree": 0}, "on_each_pair's_order": {"agree": 6, "disagree": 0}, "mean_difference": -2.3, "mean_absolute_difference_as_percent_of_the_mean_size": 2.5, "mean_absolute_difference_in_changes_between_members_as_percent_of_their_mean_size": 18.2}, "HSE06 against r²SCAN+rVV10": {"on_each_member's_sign": {"agree": 4, "disagree": 0}, "on_each_pair's_order": {"agree": 6, "disagree": 0}, "mean_difference": 53.2, "mean_absolute_difference_as_percent_of_the_mean_size": 24.6, "mean_absolute_difference_in_changes_between_members_as_percent_of_their_mean_size": 11.8}}}, {"quantity": "the barrier to one step of the whole wall, in mJ/m²", "methods_and_checks": ["Plane-wave PAW DFT at 0 K in the DFT code. r²SCAN+rVV10, r²SCAN and PBEsol each have their own structures, and the LDA and HSE06 are single points on the first's, scaled to their own lattices. These barriers are for a periodic cell, and none has been checked against a measurement. In AlN eight defects' effects on one changed by 100% of their mean size, on average, in a cell of twice the area."], "members": [{"member": "−3%", "r²SCAN+rVV10": 34.4, "r²SCAN": 30.2, "PBEsol": 38.3, "LDA": 48.0, "HSE06": 33.6}, {"member": "−1.5%", "r²SCAN+rVV10": 28.0, "r²SCAN": 25.0, "PBEsol": 31.6, "LDA": 39.2, "HSE06": 27.8}, {"member": "0%", "r²SCAN+rVV10": 23.7, "r²SCAN": 22.0, "PBEsol": 26.9, "LDA": 31.6, "HSE06": 27.3}, {"member": "+1.5%", "r²SCAN+rVV10": 21.7, "r²SCAN": 21.1, "PBEsol": 24.8, "LDA": 29.2, "HSE06": 24.2}], "agreement": {"margin": 2.0, "all methods": {"on_each_member's_sign": {"agree": 4, "disagree": 0}, "on_each_pair's_order": {"agree": 4, "disagree": 0, "too_close_to_tell": 2}}, "r²SCAN against r²SCAN+rVV10": {"on_each_member's_sign": {"agree": 4, "disagree": 0}, "on_each_pair's_order": {"agree": 5, "disagree": 0, "too_close_to_tell": 1}, "mean_difference": -2.37, "mean_absolute_difference_as_percent_of_the_mean_size": 8.8, "mean_absolute_difference_in_changes_between_members_as_percent_of_their_mean_size": 28.5}, "PBEsol against r²SCAN+rVV10": {"on_each_member's_sign": {"agree": 4, "disagree": 0}, "on_each_pair's_order": {"agree": 5, "disagree": 0, "too_close_to_tell": 1}, "mean_difference": 3.45, "mean_absolute_difference_as_percent_of_the_mean_size": 12.8, "mean_absolute_difference_in_changes_between_members_as_percent_of_their_mean_size": 6.6}, "LDA against r²SCAN+rVV10": {"on_each_member's_sign": {"agree": 4, "disagree": 0}, "on_each_pair's_order": {"agree": 5, "disagree": 0, "too_close_to_tell": 1}, "mean_difference": 10.1, "mean_absolute_difference_as_percent_of_the_mean_size": 37.3, "mean_absolute_difference_in_changes_between_members_as_percent_of_their_mean_size": 50.9}, "HSE06 against r²SCAN+rVV10": {"on_each_member's_sign": {"agree": 4, "disagree": 0}, "on_each_pair's_order": {"agree": 4, "disagree": 0, "too_close_to_tell": 2}, "mean_difference": 1.28, "mean_absolute_difference_as_percent_of_the_mean_size": 6.6, "mean_absolute_difference_in_changes_between_members_as_percent_of_their_mean_size": 37.5}}}]}